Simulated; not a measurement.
{"material": "amorphous Al₄₃Si₂₉Ta₂₈ oxide", "family": "silicate, aluminate and oxynitride glasses", "design": {"Al": 43, "Mg": 0, "Sr": 0, "La": 0, "Y": 0, "Sc": 0, "Ta": 28, "Ti": 0, "nitrogen": 0}, "nominal_atomic_percent": {"Al": 14.7, "Si": 9.91, "Ta": 9.57, "O": 65.81}, "method": "One small cell of this glass, which a learned potential quenched from the melt. r²SCAN in the DFT code relaxed the atoms without spin, in a cell whose volume the potential had set, and HSE06 was run on the result. A gap lies between a cell's highest filled and lowest empty levels at Γ, so tail and defect states count. The formation energy is from the elements' crystals and O₂ and N₂ molecules, with no correction. The quench is many orders of magnitude faster than any real melt's, and the glass has no hydrogen or pores, so a deposited film may be denser or lighter. This composition may crystallise or unmix when it is really melted.", "check_against_measurements": "None of these values has been checked against measurements.", "atoms_in_the_cell": {"Al": 12, "O": 54, "Si": 8, "Ta": 8}, "shows_crystalline_order": false, "formation_energy_ev_per_atom": -3.004, "r2scan_gap_ev": 3.809, "hse06_gap_ev": 4.936, "relaxation": {"converged": true, "steps": 8, "energy_change_ev": -0.228, "largest_force_left_ev_per_angstrom": 0.045}, "structure_from_the_learned_potential": {"cubic_cell_side_angstrom": 10.558, "positions_angstrom": {"Al": [[7.818, 1.107, 2.769], [2.857, 3.049, 1.611], [7.221, 9.55, 7.931], [10.465, 1.807, 7.674], [0.832, 5.004, 0.499], [5.401, 2.653, 2.759], [5.34, 4.554, 0.101], [9.829, 4.296, 6.987], [5.443, 10.22, 4.091], [10.343, 6.636, 4.916], [8.26, 8.708, 3.491], [2.394, 6.063, 2.894]], "O": [[0.79, 7.404, 6.099], [7.182, 9.741, 9.674], [0.745, 6.816, 3.333], [7.842, 7.176, 9.961], [9.957, 9.254, 3.656], [3.483, 3.332, 8.011], [9.867, 4.119, 0.612], [3.434, 7.793, 6.41], [4.569, 3.308, 1.046], [8.938, 2.711, 7.146], [5.518, 4.114, 3.684], [0.558, 6.746, 0.699], [3.235, 7.329, 2.037], [3.719, 8.548, 10.331], [5.842, 8.203, 1.219], [4.515, 10.186, 5.554], [7.032, 6.086, 7.218], [0.803, 3.376, 7.499], [6.154, 1.182, 3.545], [4.772, 4.641, 6.193], [3.359, 5.554, 4.205], [8.638, 7.274, 4.666], [7.674, 9.966, 2.185], [6.788, 9.044, 4.469], [10.392, 1.42, 9.36], [5.811, 8.653, 7.168], [9.195, 5.033, 8.468], [8.269, 8.458, 7.072], [8.729, 7.686, 2.014], [1.876, 7.896, 8.494], [1.042, 1.612, 3.658], [9.95, 5.07, 5.512], [4.722, 6.113, 0.294], [7.17, 2.593, 1.889], [1.979, 4.597, 1.851], [1.663, 10.152, 9.765], [1.822, 1.611, 1.128], [3.622, 9.84, 8.051], [0.162, 0.632, 6.459], [9.302, 1.396, 1.266], [2.222, 5.577, 7.386], [7.163, 4.57, 0.119], [1.771, 4.385, 9.74], [7.737, 2.352, 9.372], [1.328, 9.71, 1.794], [6.142, 2.744, 7.296], [1.841, 10.001, 4.398], [8.935, 1.102, 4.112], [5.821, 6.525, 4.834], [9.794, 9.374, 0.464], [7.514, 0.559, 7.342], [3.603, 2.1, 2.939], [5.564, 4.653, 8.85], [4.162, 10.035, 2.866]], "Si": [[2.098, 4.194, 8.192], [2.048, 7.17, 7.042], [4.966, 3.837, 7.538], [7.518, 2.07, 7.765], [4.343, 7.54, 0.899], [2.723, 9.088, 9.191], [4.284, 9.155, 6.735], [4.855, 5.196, 4.663]], "Ta": [[2.523, 0.365, 2.908], [8.429, 2.961, 0.468], [7.123, 7.502, 5.877], [7.551, 8.736, 0.621], [0.044, 0.343, 4.614], [0.389, 0.461, 0.312], [7.542, 5.648, 8.982], [0.1, 8.12, 1.849]]}}, "structure_relaxed_by_dft": {"cubic_cell_side_angstrom": 10.558, "positions_angstrom": {"Al": [[7.811, 1.11, 2.773], [2.843, 3.023, 1.655], [7.243, 9.531, 7.935], [10.493, 1.816, 7.652], [0.837, 5.022, 0.517], [5.368, 2.648, 2.784], [5.331, 4.552, 0.113], [9.809, 4.308, 7.022], [5.451, 10.205, 4.099], [10.352, 6.656, 4.934], [8.282, 8.719, 3.489], [2.372, 6.056, 2.933]], "O": [[0.81, 7.465, 6.074], [7.16, 9.721, 9.686], [0.725, 6.809, 3.34], [7.806, 7.189, 9.938], [9.994, 9.245, 3.567], [3.483, 3.357, 8.055], [9.879, 4.12, 0.646], [3.441, 7.819, 6.394], [4.556, 3.32, 1.083], [8.942, 2.707, 7.153], [5.495, 4.112, 3.699], [0.58, 6.769, 0.709], [3.252, 7.285, 2.063], [3.659, 8.568, 10.368], [5.818, 8.178, 1.195], [4.508, 10.212, 5.553], [7.059, 6.078, 7.225], [0.797, 3.405, 7.511], [6.146, 1.175, 3.536], [4.762, 4.611, 6.211], [3.326, 5.535, 4.249], [8.654, 7.314, 4.674], [7.662, 9.969, 2.158], [6.806, 9.038, 4.461], [10.39, 1.448, 9.34], [5.834, 8.67, 7.131], [9.157, 5.001, 8.527], [8.284, 8.434, 7.095], [8.723, 7.684, 2.0], [1.905, 7.885, 8.481], [0.996, 1.573, 3.584], [9.946, 5.114, 5.574], [4.681, 6.113, 0.231], [7.202, 2.607, 1.909], [1.98, 4.59, 1.861], [1.643, 10.171, 9.692], [1.832, 1.607, 1.094], [3.66, 9.83, 8.062], [0.254, 0.691, 6.42], [9.329, 1.411, 1.234], [2.211, 5.59, 7.322], [7.148, 4.574, 0.163], [1.756, 4.465, 9.718], [7.726, 2.339, 9.392], [1.356, 9.7, 1.735], [6.133, 2.708, 7.306], [1.849, 9.958, 4.352], [8.918, 1.008, 4.115], [5.811, 6.504, 4.868], [9.799, 9.397, 0.477], [7.557, 0.547, 7.367], [3.58, 2.067, 2.973], [5.596, 4.64, 8.852], [4.179, 10.009, 2.863]], "Si": [[2.102, 4.235, 8.177], [2.059, 7.191, 7.013], [4.975, 3.824, 7.552], [7.531, 2.058, 7.784], [4.299, 7.525, 0.877], [2.721, 9.095, 9.171], [4.295, 9.165, 6.723], [4.835, 5.192, 4.69]], "Ta": [[2.535, 0.3, 2.89], [8.444, 2.97, 0.481], [7.135, 7.502, 5.884], [7.516, 8.735, 0.632], [0.067, 0.354, 4.586], [0.4, 0.467, 0.28], [7.508, 5.647, 9.002], [0.092, 8.141, 1.859]]}}, "run_times": ["a learned potential's quench at 7 K/ps in LAMMPS, 4 melts to a run, 4 runs (398 to 403 atoms): 3,823 to 4,109 s each on 4 vCPUs (AMD EPYC).", "a learned potential's quench of 6 small cells in LAMMPS (82 atoms): 239 s on 4 vCPUs (AMD EPYC).", "r²SCAN relaxation, 6 runs (82 atoms): 24 to 97 s each on 16 vCPUs (AMD EPYC, Intel Xeon).", "r²SCAN single point, 6 runs (82 atoms): 6 to 18 s each on 16 vCPUs (AMD EPYC, Intel Xeon).", "HSE06 single point, 6 runs (82 atoms): 15 to 27 s each on 16 vCPUs (AMD EPYC, Intel Xeon)."]}